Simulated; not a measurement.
{"formula": "La6ReI10", "space_group": "P-1", "property": "a calculation that gave no result", "of": {"calculation": "a fit to the energies of spin orders", "settings": {"transition": "Curie"}}, "method": {"name": "a fit to the energies of spin orders, for the crystal as relaxed in r²SCAN+rVV10", "program": "The DFT code for the ground state"}, "notes": ["The remaining notes are on the crystal's structure and ground state.", "r²SCAN+rVV10 can choose the wrong magnetic order, or give one to a crystal that really has none."], "caution": "The crystal's structure or ground state is in some doubt; see the notes after the results.", "structure": {"cell": {"a": 8.009, "b": 10.028, "c": 10.008, "alpha": 108.58, "beta": 97.53, "gamma": 106.19}, "sites": [["La", "2i", 0.0232, 0.7052, 0.9089], ["La", "2i", 0.1147, 0.037, 0.7533], ["La", "2i", 0.3623, 0.1348, 0.174], ["Re", "1a", 0, 0, 0], ["I", "2i", 0.0904, 0.3686, 0.8146], ["I", "2i", 0.1957, 0.7245, 0.6347], ["I", "2i", 0.2772, 0.0888, 0.466], ["I", "2i", 0.3761, 0.4714, 0.2794], ["I", "2i", 0.4494, 0.8125, 0.0923]], "relaxed_in": "r²SCAN+rVV10", "starting_structure": "a guess, made by putting other elements into another crystal's structure, and relaxing or resizing it with learned potentials"}, "ground_state": {"method": "r²SCAN+rVV10", "program": "dft", "energy_above_hull_meV_per_atom": 13, "magnetic_order": "ferromagnetic", "kind_of_order_is_decided_in_this_method": false}, "notes_on_the_results": {"notes": ["The calculation in r²SCAN+rVV10 gave no ordering temperature. The couplings were to be fitted to the energies of collinear orders. 15 runs were made, in cells of up to 34 atoms, of which 14 are left out, for moments that changed their sizes or directions. The k-meshes have 36 points. That leaves too few to fix the couplings, so there are no values. Spins that turn over or change size with their order don't follow a Heisenberg model.", "The remaining notes are on the crystal's structure and ground state.", "The magnetic order is undecided, since a rougher run with opposed spins, which are slight within the atomic spheres, ended near or below parallel spins and wasn't followed up.", "In r²SCAN+rVV10, a gap as narrow as this crystal's is often half the real one, or less."]}, "run_times": {"this_calculation": ["r²SCAN+rVV10 single point, 15 runs (spin-polarised): from 24 s to 84 s (both of those: 17 atoms, 36 k-points) on 16 vCPUs, summing to 12 min."]}}